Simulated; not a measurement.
{"title": "Electromigration barriers: the Nb interstitial in NbSi2", "crystal": {"formula": "NbSi2", "structure": "C40", "space group": "P6_222 (180)", "r²SCAN conventional cell's edges in Å, and its angles": [4.794, 4.794, 6.582, 90.0, 90.0, 120.0]}, "method": "Plane-wave PAW DFT in our DFT code, in a periodic cell of 162 sites, at the perfect crystal's lattice at 0 K, with no spin–orbit coupling or zero-point energy. The learned potential PET-MAD proposed the starting structures, and gives none of the values. Structures and vibrations are r²SCAN's, without spin, with 0.25 eV of Gaussian smearing and k-points about 0.25 Å⁻¹ apart. Energies are single points on an interpolated mesh that is three times as fine, extrapolated from 0.15 eV of smearing to none, each with a search for lower electronic and magnetic states at 0.25 Å⁻¹. PBEsol and RPBE take those structures, scaled to their own volumes of the crystal. The smooth cutoff's middle is 360 eV in r²SCAN and 360 eV in the others. Each energy is corrected to zero pressure, by r²SCAN's stress and bulk modulus. The vibrations of the saddle of hop 5 were run separately.", "lab_check": "This method missed its lab check. The main method differed from the measured values of 12 energies of vacancies' formation and migration by 12% on average; 5 elements' activation energies of self-diffusion by 3% on average; 5 elements' diffusion coefficients at high temperatures by a factor of 6.9 on average (all too low); 7 tracers' activation energies in compounds by 27% on average (5 too high); and 4 tracers' diffusion coefficients in compounds by a factor of 110 on average (all too low). Those are in Al, Co, Cu, Mo, MoSi2, Ni2Si, Ni3Al, NiAl, TiAl and W, and we found no firm value for Ru, Rh or Ir. Only the compounds' tracers were outside our limits. Compounds were taken as exactly stoichiometric, though a slight excess of one element can move their energies by more than these misses.", "our_tests": "In r²SCAN, in five or six crystals of high symmetry, cells of over twice the size moved 24 single defects' formation energies by 2% on average (0.13 eV at most), and 10 vacancies' barriers by 2% (0.08 eV). One of those cells' 9 searches for an interstitial missed its lowest form, by 0.2 eV. Denser k-points moved such energies by under 1% on average, and prefactors by up to threefold. A second search, on another potential, repeated 20 of 20 defects' barriers, and VASP's single points differed on 13 by under 1% on average (0.04 eV at most). A search can still miss a lower form or route. ", "about": "As this defect travels it carries 1 Nb atom with it. A migration barrier is the highest saddle of the lowest route found on which the defect advances without end, over the lowest form that has the same atoms, which needn't lie on that route. How much it carries depends on its number too, so the activation energy adds its formation energy, with atoms taken from or given to the bulk. That is an effective energy at 300 °C, with the chemical potentials that the bulk's single defects set at the exact composition. Rates are from classical harmonic transition-state theory, with the forms in equilibrium with each other, and are poor for barriers under about 0.15 eV. All methods use r²SCAN's vibrations of all the free atoms, in which any mode under 1.0 THz counts as that, but for a saddle's unstable one. Diffusion is that of a walk on the listed hops. A hop with no prefactor of its own takes that of r²SCAN's limiting one, and a form with no vibrations of its own takes the entropy of r²SCAN's lowest. The walk's count of parallel paths can be threefold off. The temperatures stand for a working chip, an accelerated test and the hottest step in making its wiring, at zero pressure. The current's force isn't calculated here. Lengths are in Å, volumes in Å³, charges in e and moments in μB. Directions have three indices. Bader charges are rough, and are left out where the program found their basins unstable.", "search": {"about": "The potential tried the extra atom's hops, alone and in exchange with a neighbour. The defect could have at most two further misplaced atoms or empty sites, within about 5 Å. It sought no saddle over 7 eV. r²SCAN screened the likely hops by single points, and refined the lowest routes by climbing-image elastic bands.", "on the potential": {"forms": 13, "elastic bands": 454}, "in r²SCAN": {"single points": 33, "relaxations": 7, "elastic bands": 10}}, "effective formation energy of its lowest form, eV": {"r²SCAN": 5.87, "PBEsol": 5.88, "RPBE": 5.67, "spread": "0.21 eV, or 4% of their mean size"}, "supercell": [[0.0, 0.0, 13.1637], [14.3827, 0.0, 0.0], [7.1914, 12.4558, 0.0]], "perfect crystal, in r²SCAN": {"Si": {"mean Bader charge": -0.45, "mean Bader volume": 15.0}, "Nb": {"mean Bader charge": 0.9, "mean Bader volume": 13.7}}, "forms, with energies over each method's lowest": [{"form": 1, "energy, eV": {"r²SCAN": 0.0, "PBEsol": 0.0, "RPBE": 0.0}, "in r²SCAN": {"parts": [{"part": "Nb interstitial", "neighbours": {"Si": "2 at 2.39, 4 at 2.73", "Nb": "2 at 2.58"}, "Bader charge": 0.51, "Bader volume": 14.4}], "dumbbell": "Nb and Si share Si's site, 2.39 Å apart along about ⟨2-12⟩.", "other atoms far off any site, with that distance": [["Si", 1.18], ["Si", 1.18]], "structure": {"elements, in order": "Si108Nb55", "positions": [[13.0857, 3.4907, 5.521], [14.7426, 3.9395, 0.4716], [14.3562, 1.3225, 3.3148], [3.6874, 0.5532, 5.6058], [1.1589, 0.6384, 1.073], [2.3943, 2.8442, 9.8739], [13.0182, 3.47, 11.9457], [15.6487, 3.4957, 7.6776], [14.388, 1.3273, 9.8754], [3.6715, 0.622, 12.0305], [1.1468, 0.6683, 7.6762], [7.2045, 2.8392, 3.2986], [3.5865, 3.6557, 5.6871], [6.0826, 3.4921, 1.091], [5.0439, 1.1167, 3.1537], [8.4485, 0.656, 5.4946], [6.0745, 0.5821, 1.0114], [7.1962, 2.8315, 9.8689], [3.5542, 3.472, 12.0646], [6.0581, 3.4885, 7.6855], [4.8079, 1.3093, 9.8696], [8.459, 0.6457, 12.0586], [5.9428, 0.652, 7.678], [4.7906, 6.9906, 3.2902], [15.521, 7.6545, 5.4917], [18.0416, 7.644, 1.0976], [16.7322, 5.4702, 3.3206], [6.0611, 4.8107, 5.4853], [3.5628, 4.7696, 1.0671], [4.8106, 7.0066, 9.8748], [15.5183, 7.6543, 12.0663], [18.0454, 7.6695, 7.6767], [16.8287, 5.5234, 9.8123], [6.0597, 4.8129, 12.0598], [3.5602, 4.8801, 7.7392], [11.9376, 2.8558, 3.3131], [8.3136, 3.4881, 5.4913], [10.7641, 3.4734, 1.0939], [9.5875, 1.3083, 3.2988], [13.2377, 0.6668, 5.4944], [10.7372, 0.6569, 1.0961], [11.9512, 2.8088, 9.8229], [8.325, 3.4931, 12.0645], [10.8291, 3.4962, 7.6774], [9.5861, 1.3105, 9.8712], [13.2585, 0.6579, 12.0666], [10.7295, 0.6537, 7.6811], [9.5547, 7.0115, 3.297], [5.9305, 7.6542, 5.4879], [8.4136, 7.6619, 1.0926], [7.1783, 5.4778, 3.2912], [10.7986, 4.8066, 5.5158], [8.3191, 4.815, 1.0961], [9.5808, 6.9925, 9.8734], [5.945, 7.653, 12.0705], [8.4424, 7.6511, 7.6811], [7.1897, 5.4726, 9.8734], [10.8143, 4.8234, 12.0609], [8.3255, 4.8108, 7.6828], [7.195, 11.147, 3.285], [17.9256, 11.7999, 5.4867], [20.4389, 11.8045, 1.1028], [19.1793, 9.6253, 3.2918], [8.4396, 8.9683, 5.4918], [5.9376, 8.9665, 1.0961], [7.1959, 11.15, 9.8699], [17.9297, 11.793, 12.0597], [20.4409, 11.8069, 7.6817], [19.1819, 9.633, 9.8748], [8.4475, 8.9681, 12.0649], [5.9428, 8.9728, 7.6768], [14.3658, 7.0137, 3.2968], [10.7125, 7.6486, 5.4929], [13.2395, 7.6587, 1.0892], [11.8497, 5.5516, 3.3764], [15.6126, 4.8141, 5.4869], [12.8281, 4.9264, 1.2341], [14.3747, 6.9907, 9.866], [10.7265, 7.6446, 12.057], [13.2367, 7.648, 7.6826], [11.9758, 5.4726, 9.8736], [15.7554, 4.9336, 11.8644], [13.1125, 4.8185, 7.6819], [12.0088, 11.0585, 3.294], [8.3233, 11.8113, 5.485], [10.8872, 11.7661, 1.0748], [9.5832, 9.6271, 3.2918], [13.2453, 8.9563, 5.487], [10.7221, 8.9571, 1.0891], [11.9958, 11.1264, 9.8741], [8.3414, 11.7975, 12.0572], [10.8395, 11.7545, 7.7286], [9.5839, 9.6188, 9.8706], [13.2467, 8.9438, 12.0602], [10.7245, 8.9571, 7.6804], [16.8115, 11.1172, 3.2952], [13.1528, 11.7772, 5.4906], [15.6776, 11.7803, 1.0908], [14.3932, 9.612, 3.2918], [18.0379, 8.9752, 5.481], [15.5377, 8.9554, 1.0966], [16.7875, 11.1368, 9.8705], [13.146, 11.7551, 12.0357], [15.6479, 11.7936, 7.6781], [14.3862, 9.6155, 9.8688], [18.0461, 8.9629, 12.0637], [15.5272, 8.9628, 7.6782], [3.232, 2.2813, 3.9163], [13.1309, 2.0894, 1.1021], [1.2096, 2.1056, 5.4788], [2.4356, -0.0395, 3.2858], [13.1929, 2.0772, 7.6747], [1.2187, 2.1003, 12.0728], [2.3937, 0.0082, 9.8768], [3.8054, 1.9857, 1.0379], [5.973, 2.0638, 5.4812], [7.2435, -0.058, 3.3003], [3.6111, 2.0736, 7.7124], [6.0024, 2.0674, 12.0536], [7.2006, -0.0131, 9.8642], [15.5785, 6.2275, 1.0962], [3.59, 6.2399, 5.4854], [4.7956, 4.1492, 3.2915], [15.5775, 6.2351, 7.671], [3.6089, 6.2288, 12.0661], [4.8022, 4.1522, 9.8804], [8.4047, 2.0703, 1.0943], [10.7688, 2.0746, 5.4948], [11.9989, 0.0092, 3.2966], [8.3865, 2.0737, 7.6781], [10.7836, 2.0786, 12.0622], [11.9923, 0.0061, 9.8742], [5.9806, 6.2226, 1.0934], [8.3775, 6.2326, 5.4906], [9.5543, 4.1563, 3.3034], [5.9959, 6.2347, 7.6801], [8.3812, 6.2338, 12.0672], [9.5813, 4.1483, 9.8701], [17.9923, 10.3793, 1.0921], [5.9959, 10.3901, 5.4819], [7.1842, 8.3156, 3.2958], [17.9859, 10.3848, 7.6792], [6.0001, 10.3875, 12.0696], [7.1918, 8.3128, 9.8724], [10.7109, 6.244, 1.0876], [13.172, 6.2321, 5.4979], [14.1998, 4.2885, 3.35], [10.771, 6.2294, 7.6874], [13.1836, 6.2046, 12.0703], [14.3728, 4.164, 9.839], [8.3914, 10.3959, 1.0913], [10.7912, 10.3782, 5.4894], [11.9735, 8.3137, 3.2935], [8.3918, 10.3887, 7.6774], [10.795, 10.3633, 12.0568], [11.9852, 8.2998, 9.8734], [13.2052, 10.3523, 1.0844], [15.5908, 10.3753, 5.4844], [16.7815, 8.2906, 3.2944], [13.1845, 10.3718, 7.6815], [15.5915, 10.3713, 12.061], [16.7841, 8.3099, 9.8715], [1.766, 3.0588, 2.1941]]}}}, {"form": 2, "energy, eV": {"r²SCAN": 0.51, "PBEsol": 0.56, "RPBE": 0.45}, "in r²SCAN": {"parts": [{"part": "Nb interstitial", "neighbours": {"Si": "1 at 2.42, 1 at 2.45, 1 at 2.51, 1 at 2.53", "Nb": "1 at 2.55, 1 at 2.70, 1 at 2.84"}}], "dumbbell": "Nb and Si share Si's site, 2.45 Å apart along about ⟨-212⟩.", "other atoms far off any site, with that distance": [["Si", 1.51]]}}, {"form": 3, "energy, eV": {"r²SCAN": 0.63, "PBEsol": 0.56, "RPBE": 0.52}, "in r²SCAN": {"parts": [{"part": "Nb interstitial", "neighbours": {"Si": "2 at 2.30, 2 at 2.58, 2 at 2.72", "Nb": "1 at 2.53, 1 at 2.67"}}], "dumbbell": "Nb and Si share Si's site, 2.30 Å apart.", "other atoms far off any site, with that distance": [["Si", 1.16], ["Si", 1.15]]}}, {"form": 4, "energy, eV": {"r²SCAN": 0.64, "PBEsol": 0.6, "RPBE": 0.54}, "in r²SCAN": {"parts": [{"part": "Nb interstitial", "neighbours": {"Si": "1 at 2.30, 1 at 2.38, 1 at 2.58, 1 at 2.61, 1 at 2.70, 1 at 2.74", "Nb": "1 at 2.54, 1 at 2.68"}}], "dumbbell": "Nb and Si share Si's site, 2.38 Å apart.", "other atoms far off any site, with that distance": [["Si", 1.5], ["Si", 0.89], ["Si", 0.77]]}}, {"form": 5, "energy, eV": {"r²SCAN": 0.69, "PBEsol": 0.67, "RPBE": 0.6}, "in r²SCAN": {"parts": ["Nb on Si's site", {"part": "Si interstitial", "neighbours": {"Si": "1 at 2.23, 1 at 2.29, 1 at 2.42", "Nb": "1 at 2.39, 1 at 2.46, 2 at 2.75, 1 at 2.82"}}], "the parts' distances from each other, from an antisite's lattice site": [1.58], "other atoms far off any site, with that distance": [["Nb", 1.07], ["Si", 0.88], ["Si", 0.82]]}}], "hops, with energies likewise": [{"hop": 1, "from form": 5, "to form": 3, "moves": ["Si goes 1.28 Å along about ⟨201⟩, from Si's site to off the sites"], "saddle, eV": {"r²SCAN": 0.69, "PBEsol": 0.65, "RPBE": 0.58}}, {"hop": 2, "from form": 5, "to form": 4, "moves": ["Si goes 1.85 Å"], "saddle, eV": {"r²SCAN": 0.72, "PBEsol": 0.66, "RPBE": 0.6}, "note": "To within 0.15 Å, its saddle is also that of this hop in another orientation, and they share its rate in the diffusion."}, {"hop": 3, "from form": 1, "to form": 4, "moves": ["Nb goes 1.53 Å", "Si goes 1.08 Å along about ⟨1-11⟩, from off the sites to Si's site"], "saddle, eV": {"r²SCAN": 1.05, "PBEsol": 0.94, "RPBE": 0.9}, "r²SCAN Vineyard prefactor from form 1, THz": 100.0, "note": "To within 0.15 Å, its saddle is also that of hop 4, and they share its rate in the diffusion."}, {"hop": 4, "from form": 1, "to form": 3, "moves": ["Nb goes 1.63 Å", "Si goes 1.2 Å, from Si's site to off the sites", "Si goes 1.08 Å along about ⟨1-11⟩, from off the sites to Si's site"], "saddle, eV": {"r²SCAN": 1.05, "PBEsol": 0.94, "RPBE": 0.9}, "r²SCAN Vineyard prefactor from form 1, THz": 100.0, "note": "To within 0.15 Å, its saddle is also that of hop 3, and they share its rate in the diffusion."}, {"hop": 5, "from form": 2, "to form": 1, "moves": ["Si goes 1.92 Å"], "saddle, eV": {"r²SCAN": 1.09, "PBEsol": 1.05, "RPBE": 0.98}, "r²SCAN Vineyard prefactor from form 1, THz": 6.2}, {"hop": 6, "from form": 2, "to form": 2, "moves": ["Si goes 1.37 Å, from Si's site to off the sites", "Si goes 1.37 Å along about ⟨-122⟩, from off the sites to Si's site", "Nb goes 1.36 Å"], "saddle, eV": {"r²SCAN": 1.25, "PBEsol": 1.1, "RPBE": 1.02}, "r²SCAN Vineyard prefactor from form 1, THz": 2.6}], "directions": {"in the basal plane": {"the hops in one period of r²SCAN's route, each in some orientation and sense": [6, 5, 3, 2, 1, 4, 5], "limiting hop": {"r²SCAN": 6, "PBEsol": 6, "RPBE": 6}, "migration barrier, eV": {"r²SCAN": 1.25, "PBEsol": 1.1, "RPBE": 1.02, "spread": "0.23 eV, or 21% of their mean size"}, "activation energy, with its formation, eV": {"r²SCAN": 7.12, "PBEsol": 6.98, "RPBE": 6.68, "spread": "0.43 eV, or 6% of their mean size"}, "r²SCAN migration volume": 5.2, "r²SCAN barrier in the fixed cell, with the structures' own k-points and smearing, eV": {"our DFT code": 1.28, "VASP's single points on our DFT code's structures": 1.28}, "rates": {"r²SCAN unstable mode, i THz": 2.4, "r²SCAN Vineyard prefactor from form 1, in the fixed cell, THz": 2.6, "prefactor with thermal expansion, as used, THz": 15.0, "log10 of the passages over one such saddle each way, per second, over the number of defects in the lowest form": {"100 °C": {"r²SCAN": -3.7, "PBEsol": -1.6, "RPBE": -0.5, "spread": 3.2}, "300 °C": {"r²SCAN": 2.2, "PBEsol": 3.6, "RPBE": 4.3, "spread": 2.1}, "400 °C": {"r²SCAN": 3.9, "PBEsol": 5.0, "RPBE": 5.6, "spread": 1.7}}}, "log10 of the defect's own diffusion coefficient at 300 °C, in cm²/s": {"r²SCAN": -12.8, "PBEsol": -11.6, "RPBE": -11.0}, "limiting saddle, in r²SCAN": {"moving atoms": [{"element": "Si", "off the straight line": 0.07, "neighbours": {"Si": "1 at 2.30, 1 at 2.35, 1 at 2.65", "Nb": "1 at 2.34, 1 at 2.52, 1 at 2.57, 1 at 2.69"}, "Bader charge": -0.46, "Bader volume": 14.1}, {"element": "Si", "off the straight line": 0.07, "neighbours": {"Si": "1 at 2.30, 1 at 2.35, 1 at 2.64", "Nb": "1 at 2.34, 1 at 2.52, 1 at 2.57, 1 at 2.69"}, "Bader charge": -0.46, "Bader volume": 14.1}, {"element": "Nb", "off the straight line": 0.02, "neighbours": {"Si": "2 at 2.34, 2 at 2.35", "Nb": "2 at 2.55"}, "Bader charge": 0.04, "Bader volume": 14.8}], "structure": {"elements, in order": "Si108Nb55", "positions": [[2.4146, 2.8325, 3.2988], [13.1338, 3.4954, 5.4737], [15.7136, 3.5307, 1.0908], [14.4232, 1.2899, 3.3228], [3.6638, 0.657, 5.4901], [1.2256, 0.6733, 1.1106], [2.4349, 2.8646, 9.8638], [13.0986, 3.4471, 12.0714], [15.6513, 3.5127, 7.668], [14.534, 1.4792, 9.7226], [3.6789, 0.6569, 12.0586], [1.1642, 0.6373, 7.6515], [7.1537, 2.8646, 3.2999], [3.5397, 3.4998, 5.4865], [6.0242, 3.5109, 1.0962], [4.7896, 1.3185, 3.3001], [8.4243, 0.6373, 5.5122], [5.9096, 0.6569, 1.105], [7.1739, 2.8325, 9.8648], [3.5643, 3.5109, 12.0674], [6.0488, 3.4998, 7.6771], [4.7989, 1.3185, 9.8636], [8.3629, 0.6734, 12.053], [5.9247, 0.657, 7.6736], [4.7925, 6.9903, 3.2979], [15.527, 7.6412, 5.4755], [18.0269, 7.643, 1.0975], [16.7838, 5.4737, 3.2894], [6.0463, 4.8182, 5.4906], [3.5517, 4.829, 1.1013], [4.796, 6.9903, 9.8658], [15.5207, 7.625, 12.0496], [18.0405, 7.6507, 7.6732], [16.7827, 5.479, 9.8691], [6.0368, 4.829, 12.0624], [3.5421, 4.8182, 7.6732], [11.9914, 2.8233, 3.2972], [8.3199, 3.5127, 5.4957], [10.8727, 3.447, 1.0923], [9.4373, 1.4792, 3.441], [13.2478, 0.6491, 5.4849], [10.2063, 0.4984, 1.5113], [11.9799, 2.8234, 9.8665], [8.2577, 3.5307, 12.0729], [10.8374, 3.4954, 7.69], [9.548, 1.2899, 9.8408], [13.7649, 0.4984, 11.6524], [10.7234, 0.6491, 7.6788], [9.5925, 6.9728, 3.3019], [5.9307, 7.6507, 5.4905], [8.4505, 7.625, 1.1142], [7.1885, 5.479, 3.2947], [10.8513, 4.8062, 5.4897], [8.3317, 4.8186, 1.104], [9.5883, 6.9819, 9.8767], [5.9443, 7.643, 12.0662], [8.4441, 7.6412, 7.6882], [7.1874, 5.4737, 9.8744], [10.8499, 4.8391, 12.0798], [8.3313, 4.8156, 7.6848], [7.273, 11.0816, 3.3903], [17.9203, 11.8024, 5.4715], [20.6461, 11.5863, 1.3174], [19.1841, 9.6414, 3.294], [8.454, 8.9504, 5.501], [5.9267, 8.9413, 1.1092], [7.209, 11.1163, 9.8596], [17.7078, 11.5864, 11.8463], [20.4336, 11.8024, 7.6922], [19.1698, 9.6414, 9.8697], [8.4684, 8.9447, 12.0735], [5.9339, 8.9612, 7.6851], [14.3829, 6.9819, 3.287], [10.7311, 7.6365, 5.4918], [13.2379, 7.6272, 1.0961], [11.9895, 5.4632, 3.2944], [15.6399, 4.8156, 5.4789], [13.1213, 4.8391, 1.0839], [14.3787, 6.9728, 9.8619], [10.7333, 7.6272, 12.0676], [13.2402, 7.6365, 7.6719], [11.9817, 5.4632, 9.8694], [15.6395, 4.8186, 12.0597], [13.1199, 4.8062, 7.6741], [11.9895, 11.1276, 3.3], [8.3567, 11.7971, 5.5081], [10.861, 11.7904, 1.1069], [9.6131, 9.5884, 3.3135], [13.241, 8.9524, 5.4857], [10.748, 8.934, 1.0994], [11.9817, 11.1276, 9.8637], [8.5255, 11.724, 12.1129], [10.858, 11.7952, 7.6769], [9.608, 9.605, 9.8672], [13.2232, 8.934, 12.0643], [10.7302, 8.9524, 7.6781], [16.7622, 11.1162, 3.3041], [13.1132, 11.7952, 5.4868], [15.4457, 11.7239, 1.0509], [14.3632, 9.605, 3.2965], [18.0373, 8.9612, 5.4786], [15.5028, 8.9447, 1.0902], [16.6982, 11.0816, 9.7734], [13.1102, 11.7904, 12.0567], [15.6144, 11.7971, 7.6556], [14.3581, 9.5884, 9.8502], [18.0446, 8.9413, 12.0544], [15.5172, 8.9504, 7.6627], [1.2113, 2.0759, 5.4922], [2.426, -0.0204, 3.3127], [13.1736, 2.0791, 7.6559], [1.2873, 2.091, 12.0673], [2.423, -0.0004, 9.8485], [3.6132, 2.079, 1.0945], [5.9888, 2.0799, 5.4918], [7.1654, -0.0004, 3.3152], [3.5997, 2.0799, 7.6719], [5.9753, 2.0789, 12.0691], [7.1625, -0.0204, 9.851], [15.5938, 6.2361, 1.095], [3.5937, 6.2316, 5.484], [4.7889, 4.1688, 3.2993], [15.5841, 6.2271, 7.6728], [3.5976, 6.2337, 12.061], [4.7996, 4.1688, 9.8644], [8.3012, 2.091, 1.0964], [10.7976, 2.0791, 5.5077], [11.9947, 0.0055, 3.2939], [8.3772, 2.0759, 7.6714], [10.5939, 2.1994, 11.9802], [11.9765, 0.0055, 9.8699], [5.9909, 6.2337, 1.1027], [8.3871, 6.2271, 5.4909], [9.5873, 4.1647, 3.2934], [5.9948, 6.2315, 7.6797], [8.3775, 6.2361, 12.0687], [9.577, 4.1456, 9.8821], [17.9274, 10.3506, 1.0846], [5.9954, 10.3775, 5.503], [7.1959, 8.292, 3.3041], [17.9758, 10.3775, 7.6607], [6.0438, 10.3506, 12.0791], [7.1914, 8.3174, 9.8812], [10.7857, 6.2268, 1.1087], [13.1912, 6.2241, 5.481], [14.3942, 4.1456, 3.2816], [10.78, 6.2241, 7.6827], [13.1855, 6.2268, 12.055], [14.3839, 4.1647, 9.8703], [8.4482, 10.3503, 1.1259], [10.7913, 10.3723, 5.494], [11.9886, 8.283, 3.2985], [8.3989, 10.3776, 7.6841], [10.8082, 10.3595, 12.0671], [11.9826, 8.283, 9.8652], [13.163, 10.3595, 1.0966], [15.5722, 10.3776, 5.4796], [16.7798, 8.3173, 3.2825], [13.1799, 10.3723, 7.6697], [15.523, 10.3503, 12.0378], [16.7753, 8.292, 9.8596], [13.3774, 2.1995, 1.1835], [11.9856, 0.4156, 0.0]]}}}, "along c": {"the hops in one period of r²SCAN's route, each in some orientation and sense": [3, 2, 1, 1, 2, 3, 3, 2, 1, 1, 2, 3, 3, 2, 1, 1, 2, 3], "limiting hop": {"r²SCAN": 3, "PBEsol": 3, "RPBE": 4}, "migration barrier, eV": {"r²SCAN": 1.05, "PBEsol": 0.94, "RPBE": 0.9, "spread": "0.15 eV, or 16% of their mean size"}, "activation energy, with its formation, eV": {"r²SCAN": 6.92, "PBEsol": 6.82, "RPBE": 6.57, "spread": "0.35 eV, or 5% of their mean size"}, "r²SCAN migration volume": 1.3, "r²SCAN barrier in the fixed cell, with the structures' own k-points and smearing, eV": {"our DFT code": 1.05, "VASP's single points on our DFT code's structures": 1.06}, "rates": {"r²SCAN unstable mode, i THz": 1.9, "r²SCAN Vineyard prefactor from form 1, in the fixed cell, THz": 100.0, "prefactor with thermal expansion, as used, THz": 160.0, "prefactor in a method with another limiting hop or lowest form, from r²SCAN's vibrations of those, with thermal expansion, as used, THz": {"RPBE": 160.0}, "log10 of the passages over one such saddle each way, per second, over the number of defects in the lowest form": {"100 °C": {"r²SCAN": 0.0, "PBEsol": 1.5, "RPBE": 2.0, "spread": 2.0}, "300 °C": {"r²SCAN": 4.9, "PBEsol": 6.0, "RPBE": 6.3, "spread": 1.4}, "400 °C": {"r²SCAN": 6.3, "PBEsol": 7.2, "RPBE": 7.5, "spread": 1.2}}}, "log10 of the defect's own diffusion coefficient at 300 °C, in cm²/s": {"r²SCAN": -10.7, "PBEsol": -9.7, "RPBE": -9.3}, "limiting saddle, in r²SCAN": {"moving atoms": [{"element": "Nb", "off the straight line": 0.29, "neighbours": {"Si": "1 at 2.39, 1 at 2.45, 1 at 2.49, 1 at 2.77, 1 at 2.91, 1 at 3.03", "Nb": "1 at 2.53, 1 at 2.78, 1 at 2.84, 1 at 2.96"}}, {"element": "Si", "off the straight line": 0.12, "neighbours": {"Si": "1 at 2.41, 1 at 2.67, 1 at 2.80, 1 at 2.91, 1 at 3.01", "Nb": "1 at 2.45, 1 at 2.51, 1 at 2.65, 1 at 2.71, 1 at 2.78, 1 at 3.03"}}], "structure": {"elements, in order": "Si108Nb55", "positions": [[13.0913, 3.4975, 5.4867], [15.3517, 3.5088, 0.8455], [14.4114, 1.3653, 3.271], [3.6613, 0.347, 5.7625], [1.1651, 0.7216, 1.0913], [2.4026, 2.8514, 9.8433], [13.0891, 3.4885, 12.0201], [15.6372, 3.5217, 7.6789], [14.3685, 1.3113, 9.8408], [3.6679, 0.652, 12.0269], [1.1478, 0.6672, 7.673], [7.2189, 2.8475, 3.2821], [3.4964, 3.8121, 5.7014], [6.0464, 3.482, 1.0776], [5.0657, 1.1231, 2.9358], [8.4567, 0.6582, 5.4778], [6.1043, 0.5816, 0.925], [7.1924, 2.8394, 9.8542], [3.5279, 3.4817, 12.0383], [6.0386, 3.4928, 7.6727], [4.79, 1.3148, 9.8492], [8.4622, 0.652, 12.0392], [5.9371, 0.6529, 7.6695], [4.8137, 7.0233, 3.3089], [15.5155, 7.6831, 5.4991], [18.0422, 7.6646, 1.1011], [16.814, 5.7905, 3.3398], [6.0891, 4.826, 5.5138], [3.5817, 4.7567, 1.0837], [4.7926, 7.0002, 9.8932], [15.516, 7.6408, 12.0736], [18.0504, 7.7023, 7.7024], [16.7596, 5.497, 9.8905], [6.052, 4.8127, 12.0665], [3.5489, 4.9289, 7.7977], [11.9474, 2.8345, 3.2743], [8.3328, 3.492, 5.4853], [10.8001, 3.4937, 1.0755], [9.5939, 1.3214, 3.2765], [13.2581, 0.6795, 5.4744], [10.7389, 0.6617, 1.0797], [11.9732, 2.8333, 9.85], [8.3197, 3.496, 12.0499], [10.8379, 3.4943, 7.6715], [9.5859, 1.3188, 9.8529], [13.2436, 0.6552, 12.0437], [10.7298, 0.67, 7.669], [9.5724, 7.0027, 3.2826], [5.9462, 7.6713, 5.4949], [8.4298, 7.6568, 1.09], [7.1965, 5.4828, 3.2913], [10.823, 4.8135, 5.4864], [8.3203, 4.8147, 1.083], [9.579, 6.9844, 9.8688], [5.9331, 7.6432, 12.0741], [8.4369, 7.6448, 7.6791], [7.1867, 5.4681, 9.8734], [10.8221, 4.8183, 12.0473], [8.3236, 4.8127, 7.6771], [7.2071, 11.166, 3.2768], [17.9343, 11.8114, 5.4805], [20.4389, 11.8099, 1.0839], [19.1921, 9.6514, 3.2854], [8.451, 8.9633, 5.485], [5.9432, 8.9683, 1.0965], [7.1892, 11.1428, 9.8698], [17.9262, 11.7955, 12.0529], [20.4372, 11.8123, 7.6723], [19.1752, 9.6298, 9.8761], [8.439, 8.9658, 12.0659], [5.9408, 8.9856, 7.6818], [14.3556, 7.0385, 3.2801], [10.7279, 7.6248, 5.4755], [13.2269, 7.646, 1.0792], [11.9057, 5.512, 3.2943], [15.5802, 4.8228, 5.449], [13.0348, 4.8205, 1.0347], [14.3793, 6.999, 9.8589], [10.7187, 7.6478, 12.0554], [13.2384, 7.6416, 7.6751], [11.9751, 5.4661, 9.8593], [15.6289, 4.8396, 12.0204], [13.1166, 4.8208, 7.6683], [11.9914, 11.073, 3.2825], [8.3233, 11.8045, 5.4775], [10.8401, 11.8014, 1.0784], [9.5827, 9.6332, 3.2846], [13.2437, 8.9592, 5.4821], [10.7177, 8.9615, 1.086], [12.0057, 11.1175, 9.8898], [8.3254, 11.7964, 12.0618], [10.8337, 11.6578, 7.8046], [9.5783, 9.6087, 9.876], [13.2428, 8.9535, 12.0563], [10.7155, 8.9293, 7.6818], [16.8138, 11.1436, 3.2888], [13.175, 11.7697, 5.4755], [15.6804, 11.7833, 1.0774], [14.3832, 9.6338, 3.2811], [18.0473, 9.0165, 5.4857], [15.5223, 8.9462, 1.0847], [16.7785, 11.1434, 9.8685], [13.1258, 11.7571, 12.0158], [15.6479, 11.8019, 7.6735], [14.3836, 9.6138, 9.8662], [18.0361, 8.963, 12.0656], [15.5297, 8.979, 7.6809], [3.6395, 2.0447, 4.3431], [13.1283, 2.0752, 1.0619], [1.2193, 2.0957, 5.5101], [2.4316, 0.031, 3.3009], [13.1885, 2.0874, 7.6645], [1.1865, 2.0473, 11.9815], [2.3888, -0.0002, 9.872], [3.6214, 2.0595, 1.0066], [5.9923, 2.0563, 5.4594], [7.2335, -0.0362, 3.2761], [3.592, 2.0909, 7.6638], [5.9981, 2.0765, 12.0245], [7.1905, -0.0025, 9.8559], [15.5467, 6.1993, 1.0959], [3.5934, 6.3162, 5.5407], [4.8435, 4.1782, 3.3432], [15.5832, 6.2469, 7.6758], [3.5809, 6.2246, 12.0896], [4.7988, 4.1585, 9.8847], [8.4003, 2.0773, 1.0743], [10.7767, 2.0827, 5.4766], [12.0001, 0.0217, 3.2849], [8.3802, 2.078, 7.6691], [10.774, 2.0778, 12.0455], [11.9786, 0.0022, 9.8605], [5.9682, 6.2159, 1.1079], [8.3896, 6.2307, 5.485], [9.5708, 4.1594, 3.2844], [5.9923, 6.2457, 7.6902], [8.3802, 6.2331, 12.0626], [9.582, 4.1516, 9.8587], [17.9963, 10.3896, 1.0853], [6.0087, 10.3994, 5.4749], [7.1932, 8.3269, 3.2928], [17.9887, 10.4036, 7.6818], [5.9946, 10.3766, 12.0653], [7.1852, 8.3071, 9.8744], [10.7493, 6.2337, 1.0791], [13.186, 6.2327, 5.4719], [14.1959, 4.2691, 3.2567], [10.7741, 6.223, 7.6757], [13.1702, 6.2365, 12.0424], [14.3742, 4.1583, 9.8592], [8.3902, 10.3892, 1.0881], [10.8073, 10.3319, 5.4871], [11.977, 8.3158, 3.2828], [8.3839, 10.3751, 7.6789], [10.786, 10.3743, 12.0589], [11.9815, 8.2983, 9.8691], [13.1932, 10.3694, 1.0747], [15.5858, 10.392, 5.4797], [16.7844, 8.3472, 3.3005], [13.1851, 10.3708, 7.6796], [15.5845, 10.3719, 12.0551], [16.7743, 8.3131, 9.8819], [2.1548, 3.3382, 2.9859]]}}}}, "for reference, copper's vacancy, calculated alike": {"migration barrier, eV": {"r²SCAN": 0.81, "PBEsol": 0.82, "RPBE": 0.69}, "activation energy, with its formation, eV": {"r²SCAN": 1.96, "PBEsol": 2.07, "RPBE": 1.68}}, "doubts": ["Some of these results are doubtful; see the notes after them."], "notes_on_the_results": {"doubts": ["The potential's search left paths untried or unsettled that might be lower in the basal plane."]}, "run_times": ["r²SCAN relaxation of the crystal, and its stresses in each functional, in our DFT code (9 atoms): 58 s on 16 vCPUs (AMD EPYC).", "r²SCAN relaxation in our DFT code (162 atoms): 20 s on 16 vCPUs (AMD EPYC).", "r²SCAN single point, with a search for lower electronic states, in our DFT code, 12 runs (162 to 163 atoms): 22 to 28 s each on one H200.", "PBEsol single point, with a search for lower electronic states, in our DFT code, 12 runs (162 to 163 atoms): 15 to 27 s each on one H200.", "RPBE single point, with a search for lower electronic states, in our DFT code, 12 runs (162 to 163 atoms): 16 to 24 s each on one H200.", "r²SCAN vibrations in our DFT code, 6 runs (162 to 163 atoms): 14 to 1,020 s each on one H200.", "search for forms and paths on a learned potential (163 atoms): 13,254 s on 16 vCPUs (AMD EPYC).", "r²SCAN single points on proposed structures in our DFT code, 6 runs (163 atoms): 13 to 18 s each on one H200.", "r²SCAN relaxation in our DFT code, 7 runs (163 atoms): 9 to 15 s each on one H200.", "r²SCAN climbing-image elastic band in our DFT code, 10 runs (163 atoms): 22 to 64 s each on one H200."]}